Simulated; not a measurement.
{"formula": "Y4Cu3O4S4", "space_group": "I-42m", "property": "orbital make-up of the electronic states", "method": {"name": "r²SCAN, with Löwdin's projections of the states", "program": "our DFT code", "known_error": "In our tests on 61 crystals, our DFT code and VASP agreed within 0.05 eV on a centre and 1 point on a share nine times in ten, but another choice of orbitals often changes a share by 10 to 60% of itself, and typically moves a centre by 0.1 eV, or by 0.3 for an early metal's d and 0.7 for a metal's p."}, "notes": ["Our DFT code projects the states on free atoms' orbitals, made orthogonal by Löwdin's method, and our own script averages over energy, so counts and shares are approximate.", "A shell's centre is the mean energy of the middle 80% of its filled states, over all its element's atoms, and its marks are the means around their 10% and 90% points. Its count includes its share of the bonds, so a formally empty shell has one too.", "What a shell has below the lowest energy that is counted, as in the 2s bands of N, O and F, is left out, so its count can be short.", "Energies are from the Fermi level, and states are counted down to −12 eV. A shell may have gaps between its marks, so its centre is a mean and needn't be a level. Weight in a distant band can pull a mark far out, and the centre too.", "Densities of states are of both spins, and are converged to about 5%, except beside narrow peaks and in dips. Those at the Fermi level are averaged over about 0.1 eV, so beside a steep edge they take in its tail.", "The rest of the states lies in shells that aren't named, such as most elements' outer s, or in no orbital, as between the atoms. Most metals' empty p shells aren't projected on, so their neighbours' counts and shares take in part of that weight.", "The d shell of Y is wide enough to take in part of the neighbours' states, so its weight in the filled states and at the Fermi level can be too high."], "structure": {"cell": {"a": 5.374, "c": 16.507}, "sites": [["Y", "8i", 0.2475, 0.2475, 0.1809], ["Cu", "2a", 0, 0, 0], ["Cu", "4c", 0, 0.5, 0], ["O", "4d", 0, 0.5, 0.25], ["O", "4e", 0, 0, 0.2519], ["S", "8i", 0.2508, 0.2508, 0.4164]], "relaxed_in": "r²SCAN", "starting_structure": "a guess, made by putting other elements into another crystal's structure, and relaxing or resizing it with learned potentials"}, "values": {"filled_shells": {"Y 4d": {"electrons_per_atom": 1.3, "centre_eV": -3.78, "lower_mark_eV": -5.1, "upper_mark_eV": -1.7}, "Cu 3d": {"electrons_per_atom": 9.7, "centre_eV": -2.13, "lower_mark_eV": -3.9, "upper_mark_eV": -0.6}, "O 2p": {"electrons_per_atom": 4.9, "centre_eV": -3.36, "lower_mark_eV": -4.7, "upper_mark_eV": -2.1}, "S 3p": {"electrons_per_atom": 4.9, "centre_eV": -3.17, "lower_mark_eV": -5.2, "upper_mark_eV": -0.4}}, "states_at_the_fermi_level_per_eV_per_atom": 0.4, "mean_states_per_eV_per_atom_in_ranges_from_the_fermi_level": {"−1.5 to 0 eV": 0.66, "−0.3 to 0 eV": 0.62, "0 to 0.3 eV": 0.22, "0 to 1.5 eV": 0.044}, "shares_at_the_fermi_level_percent": {"S 3p": 51, "Cu 3d": 39, "O 2p": 4, "Y 4d": 3, "the rest": 3}, "states_at_the_fermi_level_per_eV_per_atom_of_its_element": {"Y 4d": 0.042, "Cu 3d": 0.79, "O 2p": 0.058, "S 3p": 0.77}}, "ground_state": {"method": "r²SCAN", "program": "our DFT code", "energy_above_hull_meV_per_atom": 64, "magnetic_order": "none"}, "notes_on_the_results": {"notes": ["Within 1.5 eV of the Fermi level the density of states, per eV and atom and averaged over about 0.1 eV, is highest (0.86) at −0.95 eV. It stays above half of that from −1.43 to −0.03 eV. Within 1.5 eV of the Fermi level it is lowest (0.000) at the upper end of that range."]}, "run_times": {"this_property": ["Our DFT code, r²SCAN single point with density of states (15 atoms, 7×7×7 k-mesh, 13×13×13 k-mesh for the density of states): 75 s on 16 vCPUs (Intel Xeon)."]}}